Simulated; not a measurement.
{"formula": "Sr2Cu6Al3", "space_group": "R-3c", "property": "orbital make-up of the electronic states", "method": {"name": "r²SCAN, with Löwdin's projections of the states", "program": "our DFT code", "known_error": "In our tests on 61 crystals, our DFT code and VASP agreed within 0.05 eV on a centre and 1 point on a share nine times in ten, but another choice of orbitals often changes a share by 10 to 60% of itself, and typically moves a centre by 0.1 eV, or by 0.3 for an early metal's d and 0.7 for a metal's p."}, "notes": ["Our DFT code projects the states on free atoms' orbitals, made orthogonal by Löwdin's method, and our own script averages over energy, so counts and shares are approximate.", "A shell's centre is the mean energy of the middle 80% of its filled states, over all its element's atoms, and its marks are the means around their 10% and 90% points. Its count includes its share of the bonds, so a formally empty shell has one too.", "Energies are from the Fermi level, and states are counted down to −12 eV, or −17 for Al 3p. A shell may have gaps between its marks, so its centre is a mean and needn't be a level. Weight in a distant band can pull a mark far out, and the centre too.", "Densities of states are of both spins, and are converged to about 5%, except beside narrow peaks and in dips. Those at the Fermi level are averaged over about 0.1 eV, so beside a steep edge they take in its tail.", "The rest of the states lies in shells that aren't named, such as most elements' outer s, or in no orbital, as between the atoms. Most metals' empty p shells aren't projected on, so their neighbours' counts and shares take in part of that weight.", "The empty d shell of Sr is projected on for the shares, and not for the counts.", "The d shell of Sr is wide enough to take in part of the neighbours' states, so its weight at the Fermi level can be too high."], "structure": {"cell": {"a": 8.017, "c": 20.893}, "sites": [["Sr", "12c", 0, 0, 0.09], ["Cu", "36f", 0.0251, 0.3723, 0.3505], ["Al", "18e", 0.1984, 0, 0.25]], "relaxed_in": "r²SCAN", "starting_structure": "a guess, made by putting other elements into a known structure and scaling its cell"}, "values": {"filled_shells": {"Cu 3d": {"electrons_per_atom": 9.8, "centre_eV": -3.1, "lower_mark_eV": -3.9, "upper_mark_eV": -2.4}, "Al 3p": {"electrons_per_atom": 2.9, "centre_eV": -2.9, "lower_mark_eV": -6.1, "upper_mark_eV": -0.4}}, "states_at_the_fermi_level_per_eV_per_atom": 0.33, "mean_states_per_eV_per_atom_in_ranges_from_the_fermi_level": {"−1.5 to 0 eV": 0.4, "−0.3 to 0 eV": 0.4, "0 to 0.3 eV": 0.27, "0 to 1.5 eV": 0.35}, "shares_at_the_fermi_level_percent": {"Al 3p": 36, "Sr 4d": 24, "Cu 3d": 11, "the rest": 29}, "states_at_the_fermi_level_per_eV_per_atom_of_its_element": {"Sr 4d": 0.43, "Cu 3d": 0.066, "Al 3p": 0.44}}, "ground_state": {"method": "r²SCAN", "program": "our DFT code", "energy_above_hull_meV_per_atom": 73, "magnetic_order": "none"}, "notes_on_the_results": {"notes": ["Within 1.5 eV of the Fermi level the density of states, per eV and atom and averaged over about 0.1 eV, is highest (0.52) at +0.80 eV. It stays above half of that from +0.23 to +1.38 eV. Within 1.5 eV of the Fermi level it is lowest (0.26) at +1.45 eV."]}, "run_times": {"this_property": ["Our DFT code, r²SCAN single point with density of states, 2 runs (22 atoms, 6×6×6 k-mesh, 10×10×10 k-mesh for the density of states): 1.9 to 2.1 min each on 16 vCPUs (Intel Xeon).", "Of these, the runs added for the analysis of the shells (methods run: r²SCAN) used 30 vCPU-minutes.", "Of these, the runs added for the analysis of the Fermi level (methods run: r²SCAN) used 34 vCPU-minutes.", "A calculation may also rest on runs that weren't added for it."]}}